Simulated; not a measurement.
{"formula": "La2MnO2Se2", "space_group": "P-4m2", "property": "altermagnetism and spin splitting", "method": {"name": "r²SCAN", "program": "dft", "known_error": "Its classing of a given order agreed with a second analysis for all 137 antiferromagnets in our tests, so it is as sure as the calculated order and structure."}, "notes": ["In the calculated order, spins are opposed in all of the Mn–Mn pairs at 4.05 Å and in none at 5.73 Å. The real crystal's pattern can be another.", "The remaining notes are on the crystal's structure and ground state.", "r²SCAN can choose the wrong magnetic order, or give one to a crystal that really has none."], "caution": "The crystal's structure or ground state is in some doubt; see the notes after the results.", "structure": {"cell": {"a": 4.052, "c": 9.099}, "sites": [["La", "2g", 0, 0.5, 0.3642], ["Mn", "1a", 0, 0, 0], ["O", "1c", 0.5, 0.5, 0.5], ["O", "1d", 0, 0, 0.5], ["Se", "2g", 0, 0.5, 0.831]], "relaxed_in": "r²SCAN", "starting_structure": "a guess, made by putting other elements into another crystal's structure, and relaxing or resizing it with learned potentials"}, "values": {"is_altermagnet": false, "largest_spin_moment_within_a_sphere_μB": 4.21}, "ground_state": {"method": "r²SCAN", "program": "dft", "energy_above_hull_meV_per_atom": 0, "magnetic_order": "antiferromagnetic"}, "notes_on_the_results": {"notes": ["It isn't an altermagnet, since a translation takes one spin's atoms to the other's, which makes the two spins' bands the same at every k-point. None of the orders that were searched is one.", "The remaining notes are on the crystal's structure and ground state.", "Without a U, the gap in r²SCAN of a compound with moments on an open d shell can be several times too narrow."]}}